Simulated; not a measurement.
{"property": "nucleation of a metal on a surface: a small cluster, flat against heaped", "metal": "Sb", "atoms": 4, "substrate": "monolayer 1T-SnS₂", "series": ["Sb clusters on monolayer 1T-SnS₂, by the number of atoms", "Clusters of 4 atoms on monolayer 1T-SnS₂, by the metal", "Clusters of 4 Sb atoms, by the substrate"], "slab": "It's one free-standing layer. Its cell has 48 atoms.", "method": "Plane-wave PAW DFT, with a dipole correction, a 2×2 k-mesh and 0.03 eV of Gaussian smearing, from which the energies are extrapolated to none. r²SCAN+rVV10 (cutoff 450 eV) chose the structures. PBEsol (420 eV) and rev-vdW-DF2 (420 eV) relaxed those again wherever they give a value, with no wider search. Each of these has its own lattice constant. HSE06+D3(BJ) (420 eV) gives single points on r²SCAN+rVV10's structures. In the DFT code each final energy had a search for lower electronic states with collinear spins, which doesn't try every magnetic order. There is no spin–orbit, zero-point or thermal term, and no vibrations were calculated. The free atom is in each method's lowest state, which needn't be the real atom's.", "search": "The learned potentials PET-MAD-S v1.6.0 and PET-OMat-S v1.0.0 (with D3) and a third one relaxed 490 random, grown and altered starts, and any that split or came within 4.3 Å of its periodic image was dropped. r²SCAN+rVV10 at 450 eV on a 1×1 k-mesh shifted off Γ began to relax 17 of their low structures, and went on with 8, of which 3 had the full settings. A potential also chose some of the relaxations' steps, but every structure here ends on DFT's own forces (at most 0.06 eV/Å, or 0.08 in the other relaxed methods).", "definitions": "A cluster is heaped if an atom sits on top of others, or stands over 1.2 Å above one and clearly further from the slab, so an upright one counts. Any other is called flat, and can be tilted, puckered or even three-dimensional. Either may be a saddle. One under which a bond of the slab has parted counts apart, as reacted. Reactions, alloying and defects weren't searched for. But for their difference, the energies are of the lower of flat and heaped, and a positive binding is a gain.", "known_errors": "This method missed our own marks against measurements. In r²SCAN+rVV10, dimers' binding on metals had a median error of 47% (0.09 eV; always guessing the measured median gives 34%), too strong in 6 of 14, with the right sign in 10 of 11 changes over 0.1 eV. Lone atoms' binding, nearly all on metals, had a median error of 26% (0.53 eV; always guessing the measured median gives 15%), too strong in 21 of 26, with the right sign in 48 of 62 changes over 0.1 eV. Whether the flat cluster of six is the lower gave the observed wetting in 50 of 59 pairs, and wrongly said 'wets' in 9 and 'does not wet' in 0, while guessing that metals alone are wetted gets 50. No nitride, silica or passivated face was among these. A search of twice the effort from another seed, on 25 random pairs of this sort, ended over 0.1 eV lower for 8 of 129 structures and as much higher for 1 (by at most 1.2 eV, or 11% of that one's binding against free atoms). It found 6 forms that the first hadn't, and missed 3. With a denser mesh (and a metal one layer thicker) or a wider sheet, the binding per atom of 12 clusters of four against free atoms moved by at most 0.09 eV (2%). Heaped less flat moved by at most 0.11 eV (10% of its mean size), but for one case whose new search missed the lowest heap, by 2.0 eV.", "note": "Its flat form's atoms differ in height by 1.1 Å, so that form isn't a level layer.", "energies_eV": {"heaped less flat, for the whole cluster (positive if flat is lower)": {"r²SCAN+rVV10": -1.6, "HSE06+D3(BJ)": -1.57}, "binding per atom, against lone adatoms": {"r²SCAN+rVV10": 1.59, "PBEsol": 1.13, "rev-vdW-DF2": 1.05, "HSE06+D3(BJ)": 1.66}, "binding of the last atom, against a lone adatom": {"r²SCAN+rVV10": 2.51, "PBEsol": 1.78, "rev-vdW-DF2": 1.56}, "binding per atom, against free atoms": {"r²SCAN+rVV10": 2.39, "PBEsol": 2.68, "rev-vdW-DF2": 2.56, "HSE06+D3(BJ)": 2.5}, "binding against two clusters, of 2 and 2 atoms": {"r²SCAN+rVV10": 3.42, "PBEsol": 2.51, "rev-vdW-DF2": 2.38, "HSE06+D3(BJ)": 3.39}}, "agreement_on_the_sign": {"heaped less flat, for the whole cluster (positive if flat is lower)": "all 2 methods agree", "binding per atom, against lone adatoms": "all 4 methods agree"}, "changes_of_form": ["In PBEsol the flat cluster became heaped.", "In rev-vdW-DF2 the flat cluster became heaped."], "structures_in_r²SCAN+rVV10": {"surface_cell_ang": [[14.62, 0.0], [7.31, 12.66]], "flat": {"shape": "three-dimensional", "raised_atoms": 0, "distances_between_neighbours_ang": [2.77, 2.77, 2.77, 2.77], "each_atom's_nearest_in_the_slab_ang": ["S 3.96", "S 3.59", "S 4.33", "S 3.62"], "heights_over_the_clean_slab's_highest_atom_but_H_ang": [3.59, 3.02, 4.08, 3.14], "largest_move_of_a_slab_atom_but_H_ang": 0.03, "bader_charge_e": 0.24, "atoms'_Hirshfeld_moments_muB": [-0.6, 0.5, -0.6, 0.5], "moment_of_the_cell_muB": 0.0, "highest_filled_and_lowest_empty_level_on_the_mesh_from_the_vacuum_eV": [-5.14, -4.9], "binding_within_the_cluster_lifted_off_and_frozen_eV": 7.3, "binding_of_that_frozen_cluster_to_the_slab_eV": 0.64, "distance_to_its_periodic_image_ang": 11.0, "atoms_from_its_middle_ang": ["Sb 1.84 -0.61 0.14", "Sb -0.62 -1.73 -0.44", "Sb -1.76 0.56 0.62", "Sb 0.53 1.79 -0.31"], "nearest_slab_atoms_ang": ["S -0.32 0.20 -3.46", "S -2.17 -2.98 -3.47", "S 1.52 3.37 -3.47", "S 1.51 -2.98 -3.44", "S 3.34 0.21 -3.44"]}, "heaped": {"shape": "three-dimensional", "raised_atoms": 1, "distances_between_neighbours_ang": [2.82, 2.82, 2.82, 2.83, 2.83, 2.83], "each_atom's_nearest_in_the_slab_ang": ["S 3.78", "S 5.73", "S 3.78", "S 3.78"], "heights_over_the_clean_slab's_highest_atom_but_H_ang": [3.37, 5.69, 3.38, 3.37], "largest_move_of_a_slab_atom_but_H_ang": 0.04, "bader_charge_e": 0.12, "atoms'_Hirshfeld_moments_muB": [0.0, 0.0, 0.0, 0.0], "moment_of_the_cell_muB": 0.0, "highest_filled_and_lowest_empty_level_on_the_mesh_from_the_vacuum_eV": [-5.77, -5.01], "binding_within_the_cluster_lifted_off_and_frozen_eV": 9.06, "binding_of_that_frozen_cluster_to_the_slab_eV": 0.49, "distance_to_its_periodic_image_ang": 11.8, "atoms_from_its_middle_ang": ["Sb 1.43 -0.78 -0.58", "Sb 0.00 0.00 1.74", "Sb -0.03 1.63 -0.58", "Sb -1.39 -0.84 -0.58"], "nearest_slab_atoms_ang": ["S 0.00 0.00 -3.99", "S 3.65 0.00 -3.96", "S -1.83 -3.16 -3.96", "S -1.83 3.17 -3.96", "S 1.82 -3.16 -3.96", "S 1.82 3.17 -3.96", "S -3.65 0.00 -3.96"]}}, "states_in_HSE06+D3(BJ)": {"flat": {"moment_of_the_cell_muB": 0.0, "highest_filled_and_lowest_empty_level_on_the_mesh_from_the_vacuum_eV": [-5.29, -4.78]}, "heaped": {"moment_of_the_cell_muB": 0.0, "highest_filled_and_lowest_empty_level_on_the_mesh_from_the_vacuum_eV": [-5.95, -4.85]}, "clean slab": {"band_edges_from_the_vacuum_on_a_3x3_mesh_through_Gamma_eV": [-7.41, -4.94]}, "D3's_part_of_heaped_less_flat_which_can_jump_with_coordination_eV": 0.22}, "lone_adatom": {"binding_against_the_free_atom_eV": {"r²SCAN+rVV10": 0.8, "PBEsol": 1.55, "rev-vdW-DF2": 1.5, "HSE06+D3(BJ)": 0.85}, "in_r²SCAN+rVV10": {"each_atom's_nearest_in_the_slab_ang": ["S 2.45, S 2.45"], "heights_over_the_clean_slab's_highest_atom_but_H_ang": [1.74], "largest_move_of_a_slab_atom_but_H_ang": 0.25, "bader_charge_e": 0.73, "atoms'_Hirshfeld_moments_muB": [0.0], "moment_of_the_cell_muB": -0.5, "work_function_eV": 4.91}}, "free_atom's_unpaired_electrons": {"r²SCAN+rVV10": 3.0, "PBEsol": 3.0, "rev-vdW-DF2": 3.0, "HSE06+D3(BJ)": 3.0}, "clean_slab_in_r²SCAN+rVV10": {"band_edges_from_the_vacuum_on_a_3x3_mesh_through_Gamma_eV": [-7.12, -5.16]}, "other_runs": "Those of the lone adatom, the clean slab and the other references are in this pair's record of two atoms, and each smaller cluster's in its own.", "run_times": ["relaxations with a learned potential, and not DFT, 5 runs (52 atoms): 1 to 16 s each on one shared H100.", "search for a cluster's structures on the learned potential PET-MAD-S v1.6.0 (52 atoms): 166 s on 8 vCPUs (Intel Xeon).", "search for a cluster's structures on the learned potential PET-OMat-S v1.0.0 (52 atoms): 178 s on 8 vCPUs (Intel Xeon).", "r²SCAN+rVV10 points of a first look at a cluster, in the DFT code, 8 runs (52 atoms): 10 to 13 s each on one H100.", "r²SCAN+rVV10 points of a first look at a cluster (first steps chosen on PET-MAD-S v1.6.0, corrected to them), in the DFT code, 4 runs (52 atoms): 18 to 40 s each on one H100.", "r²SCAN+rVV10 points of a first look at a cluster (first steps chosen on PET-OMat-S v1.0.0, corrected to them), in the DFT code, 5 runs (52 atoms): 16 to 21 s each on one H100.", "r²SCAN+rVV10 points that relax a cluster (first steps chosen on PET-MAD-S v1.6.0, corrected to them), in the DFT code (52 atoms): 25 s on one H100.", "r²SCAN+rVV10 points that relax a cluster, in the DFT code, 4 runs (52 atoms): 8 to 28 s each on one H100.", "r²SCAN+rVV10 points that relax a cluster (first steps chosen on PET-OMat-S v1.0.0, corrected to them), in the DFT code, 2 runs (52 atoms): 13 to 24 s each on one H100.", "r²SCAN+rVV10 points that relax a cluster, with the search for lower states, in the DFT code, 2 runs (52 atoms): 15 to 32 s each on one H100.", "r²SCAN+rVV10 points that relax a cluster, with the search for lower states (first steps chosen on PET-MAD-S v1.6.0, corrected to them), in the DFT code (52 atoms): 36 s on one H100.", "PBEsol points that relax a cluster, with the search for lower states, in the DFT code, 2 runs (52 atoms): 14 to 44 s each on one H100.", "rev-vdW-DF2 points that relax a cluster, with the search for lower states, in the DFT code, 2 runs (52 atoms): 15 to 40 s each on one H100.", "HSE06+D3(BJ) single point of a cluster on its slab, with the search for lower states, in the DFT code, 2 runs (52 atoms): 27 to 59 s each on one H100.", "r²SCAN+rVV10 single points of a cluster lifted off its slab, with the search for lower states, in the DFT code, 2 runs (4 atoms): 8 to 10 s each on one H100."]}